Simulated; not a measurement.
{"formula": "K3LaGe2O7", "space_group": "P6_3/mmc", "property": "effective masses", "method": {"name": "r²SCAN without spin–orbit coupling or phonons, as the bare bands' conductivity masses, averaged over each edge's carriers at 300 K", "program": "The DFT code and BoltzTraP2 26.3.1", "known_error": "We have no test on bands as narrow as its holes', whose masses depend strongly on the functional, and whose real carriers often hop as small polarons, while in our tests the electrons' masses of 12 semiconductors were 8% off HSE06's."}, "notes": ["A carrier's mass is the harmonic mean over directions.", "The distance to the next band is the least at one k-point, among the states within 0.1 eV of the edge.", "Values are capped at 50 mₑ. A heavier mass is only rough, and the interpolation's noise can make it far too light.", "The remaining notes are on the crystal's structure and ground state.", "The gap in r²SCAN is typically 20 to 30% too narrow, by our tests."], "structure": {"cell": {"a": 6.095, "c": 15.143}, "sites": [["K", "2b", 0, 0, 0.25], ["K", "4f", "1/3", "2/3", 0.5819], ["La", "2a", 0, 0, 0], ["Ge", "4f", "1/3", "2/3", 0.1337], ["O", "2c", "1/3", "2/3", 0.25], ["O", "12k", 0.1769, 0.3538, 0.0972]], "relaxed_in": "r²SCAN", "starting_structure": "a guess, made by putting other elements into another crystal's structure, and relaxing or resizing it with learned potentials"}, "values": {"electron_mass_mₑ": 0.57, "electron_masses_by_direction_mₑ": {"in the ab plane": 0.59, "along c": 0.54}, "electron_density_of_states_mass_mₑ": 0.56, "effective_density_of_conduction_states_at_300_K_per_cm3": 1.1e+19, "conduction_bottom_at": "Γ", "distance_to_the_next_conduction_band_eV": 0.42, "hole_mass_mₑ": 3.3, "hole_masses_by_direction_mₑ": {"in the ab plane": 2.2, "along c": "over 50"}, "hole_density_of_states_mass_mₑ": 4.8, "effective_density_of_valence_states_at_300_K_per_cm3": 2.7e+20, "valence_top_at": "Γ", "distance_to_the_next_valence_band_eV": 0.0}, "ground_state": {"method": "r²SCAN", "program": "dft", "energy_above_hull_meV_per_atom": 8, "magnetic_order": "none"}, "notes_on_the_results": {"notes": ["Holes, whose edge lies at Γ: 2.21 mₑ in the ab plane and 120 along c, with a harmonic mean of 3.29. Their density-of-states mass, with all bands and valleys, is 4.84 mₑ. Two bands meet at the edge, to within 5 meV."]}, "run_times": {"this_property": ["r²SCAN single point with band energies, 6 runs (26 atoms, 32 k-points): from 10 s (bands at 16 k-points) to 85 s (bands at 320 k-points) on 16 vCPUs, summing to 3.2 min.", "r²SCAN single point with band energies (26 atoms, 32 k-points, bands at 1 k-point): 18 s on 4 vCPUs (Intel Xeon).", "BoltzTraP2, band interpolation and Boltzmann transport (26 atoms, 14 bands, 158 irreducible k-points): 10 s on 4 vCPUs (Intel Xeon).", "Together these used 53 vCPU-minutes."]}}